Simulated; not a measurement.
{"material": "P-6m2 NbN(10-11) on P6₃/mmc MoS₂(0001)", "family": "metals on semiconductors and insulators", "design": {"substrate": "MoS2", "film": "NbN P-6m2", "fit": 1}, "method": "One abrupt interface between two stoichiometric slabs in vacuum, at 0 K, with the film strained to the substrate. Indices are on the axes of each space group's standard setting. Each crystal was relaxed beforehand in r²SCAN+rVV10 in VASP. The learned potential PET-MAD ranked its faces and endings, and with D3 chose the arrangement, and but for magnetic metals and some other magnets set the film's thinning and inner displacements and each slab's far face, which DFT holds as they are. r²SCAN+rVV10 in our DFT code (PAW, 480 eV, dipole correction) relaxed up to 6 Å on each side of the interface, and the same atoms of each slab alone, for up to three pairs of endings. The values are those of the pair with the highest work of separation less the cost of its two cuts, which is the potential's less what the bare slabs gain in DFT. Band edges are those of the unstrained bulk crystals in HSE06, plus any spin–orbit shift from r²SCAN in VASP, lined up by the atoms' potentials in each slab's middle, and followed to the interface along any field there.", "check_against_measurements": {"summary": "The barriers were compared with published measurements on 249 pairs, whatever face was measured and with a pair's two barriers related by its measured gap, and were 0.45 eV off for electrons and 0.53 for holes (root mean square), with the largest misses on wide gaps. Their differences between two substrates under one metal beat predicting none, though for electrons only narrowly without the gaps of over 5 eV, but those between two metals on one substrate didn't: they were 0.44 eV off against 0.38, though 70% of those measured at 0.2 eV or more had the right sign. The works were compared with those of 62 pairs, mostly from liquid drops on ceramics or glass and then raised by 28% (the median by which the solid metals' calculated surface energies exceed their liquids' measured surface tensions), and were 0.76 J/m² too high on average, most of all on nitrides, SiC and diamond, and their differences were worse than predicting none (1.04 against 0.54 J/m²). The dipole is unchecked. Where two metals' barriers were calculated to differ by 0.65 eV or more, the measured difference was typically a third of that, so a ranking of metals is the calculation's, and may not hold in real contacts. The 25 electron barriers that were calculated at 0.6 eV or less, with 1.5 eV or more for holes, were 0.5 eV too low on average. About a fifth of the library was added after this comparison: most of its magnets, ordered alloys and semimetals, every crystal of over 24 atoms, and those with Pr, Nd or a noble gas. Eleven electron barriers with those metals, seven of them Cr's, were then 0.77 eV off, or 0.43 without Cr on BN, which was 2.2 eV too low. Three more were stopped unfinished.", "properties": {"electron barrier": {"bar": "missed, with an error in a change of substrate of 0.63 eV, against a bar of 0.40 and 1.31 for predicting no change", "least_change_taken_as_resolved": "0.65 eV"}, "hole barrier": {"bar": "missed, with an error in a change of substrate of 0.80 eV, against a bar of 0.40 and 1.71 for predicting no change", "least_change_taken_as_resolved": "0.8 eV"}}, "failed": {"a barrier's change between two metals on one substrate": "an error of 0.44 eV, against a bar of 0.40 and 0.38 for predicting no change", "work of separation": "an error in a change of 1.04 J/m², against a bar of 0.45 and 0.54 for predicting no change"}}, "known_limit": "Against measurements of liquid metals on crystals with a gap, this method's works of separation did worse than predicting no change. They are those of ideal, clean faces, and can be many times the measured ones, above all on diamond, SiC and nitrides.", "warnings": ["Nothing tests how far the two crystals would react in time, or whether this interface could be grown. Other faces, endings or oxygen contents can give very different values."], "substrate": {"formula": "MoS2", "space_group": "P6_3/mmc", "lattice_lengths_A": [3.175, 3.175, 12.402], "face": "(0001)", "cells_in_the_ending": 1, "outer_planes_before_relaxing": "S, Mo at 1.6 Å", "on_the_relaxed_bare_face": "each element's outermost atom lies at a depth of 0.0 Å for S and 1.6 Å for Mo", "hse06_gap_eV": 1.45, "r2scan_rvv10_gap_without_spin_orbit_coupling_eV": 1.01, "spin_orbit_coupling_included": true, "bare_ionisation_energy_eV": 5.73, "bare_electron_affinity_eV": 4.29}, "film": {"formula": "NbN", "space_group": "P-6m2", "lattice_lengths_A": [2.948, 2.948, 2.873], "face": "(10-11)", "cells_in_the_ending": 1, "outer_planes_before_relaxing": "Nb, N at 0.3 Å, Nb at 1.9 Å, N at 2.2 Å", "on_the_relaxed_bare_face": "each element's outermost atom lies at a depth of 0.0 Å for Nb and 0.3 Å for N", "note": "The lattice lengths are the unstrained crystal's, and the bare levels the strained film's.", "bare_work_function_eV": 3.59}, "fit": "6 cells of NbN(10-11) on 8 of MoS₂(0001), with [1-543] along [5-4-10], in 69.8 Å² and 180 atoms; the film is strained by +2.9% and −0.2% in the plane and −0.6% along its normal", "values": {"electron_barrier_eV": 0.57, "hole_barrier_eV": 0.88, "work_of_separation_J_per_m2": 1.78, "shortest_distance_across_A": 2.46, "interface_dipole_eV": -1.26}, "standard_errors": {}, "definitions": {"electron_barrier_eV": "The substrate's conduction edge less the Fermi level.", "hole_barrier_eV": "The Fermi level less the substrate's valence edge.", "work_of_separation_J_per_m2": "The energy to part the interface into two relaxed slabs, with the film still strained.", "shortest_distance_across_A": "The shortest distance between an atom of the substrate and one of the film.", "interface_dipole_eV": "How far joining raises the film's levels against the substrate's, from where a common vacuum level puts them."}, "search": ["the learned potential PET-MAD, with D3's dispersion, relaxed 32 placings, and has a work of separation of 1.95 J/m² for this one", "MoS₂ ends, before relaxing and in one cell of its face, in S, Mo at 1.6 Å", "NbN ends, before relaxing and in one cell of its face, in Nb, N at 0.3 Å, Nb at 1.9 Å, N at 2.2 Å"], "other_endings": [], "bonding": "shortest distance across 2.46 Å (Nb–S, the film's atom first); contacts within 1.17 times their covalent radii and 0.7 Å of both atoms' shortest: Nb–S 10.0 per nm² at 2.46–2.88 Å", "structure": {"cell_A": [[-1.587, 8.248, 0.0], [-7.937, -2.749, 0.0], [0.0, 0.0, 50.4]], "symbols": "S Mo S S Mo S S Mo S S Mo S S Mo S S Mo S S Mo S S Mo S S Mo S S Mo S S Mo S S Mo S S Mo S S Mo S S Mo S S Mo S S Mo S S Mo S S Mo S S Mo S S Mo S S Mo S S Mo S S Mo S S Mo S S Mo S S Mo S S Mo S S Mo S S Mo S S Mo S S Mo S N Nb N Nb N Nb N Nb N Nb N Nb N Nb N Nb N Nb N Nb N Nb N Nb N Nb N Nb N Nb N Nb N Nb N Nb N Nb N Nb N Nb N Nb N Nb N Nb N Nb N Nb N Nb N Nb N Nb N Nb N Nb N Nb N Nb N Nb N Nb N Nb N Nb N Nb N Nb N Nb N Nb N Nb", "substrate_atoms": 96, "positions_from_the_learned_potential_A": [[-4.76, 0.92, 7.52], [-6.35, 1.83, 9.07], [-4.76, 0.92, 10.63], [-6.35, 1.83, 13.68], [-4.76, 0.92, 15.24], [-6.35, 1.83, 16.79], [-4.76, 0.92, 19.88], [-6.35, 1.83, 21.44], [-4.76, 0.92, 22.99], [-6.35, 1.82, 25.93], [-4.75, 0.94, 27.51], [-6.39, 1.84, 29.0], [-6.35, 3.67, 7.52], [-7.94, 4.58, 9.07], [-6.35, 3.67, 10.63], [-7.94, 4.58, 13.68], [-6.35, 3.67, 15.24], [-7.94, 4.58, 16.79], [-6.35, 3.67, 19.88], [-7.94, 4.58, 21.44], [-6.35, 3.67, 22.99], [-7.97, 4.57, 25.91], [-6.37, 3.67, 27.48], [-7.93, 4.63, 29.01], [-1.59, 0.92, 7.52], [-3.18, 1.83, 9.07], [-1.59, 0.92, 10.63], [-3.17, 1.83, 13.68], [-1.59, 0.92, 15.24], [-3.17, 1.83, 16.79], [-1.59, 0.92, 19.88], [-3.17, 1.83, 21.44], [-1.59, 0.92, 22.99], [-3.15, 1.87, 26.0], [-1.57, 0.94, 27.54], [-3.17, 1.77, 29.25], [-3.18, 3.67, 7.52], [-4.76, 4.58, 9.07], [-3.18, 3.67, 10.63], [-4.76, 4.58, 13.68], [-3.17, 3.67, 15.24], [-4.76, 4.58, 16.79], [-3.17, 3.67, 19.88], [-4.76, 4.58, 21.44], [-3.17, 3.67, 22.99], [-4.72, 4.6, 26.01], [-3.16, 3.66, 27.58], [-4.81, 4.49, 29.19], [-4.76, 6.42, 7.52], [-4.76, -0.92, 9.07], [-4.76, 6.42, 10.63], [-4.76, -0.92, 13.68], [-4.76, 6.42, 15.24], [-4.76, -0.92, 16.79], [-4.76, 6.42, 19.88], [-4.76, -0.92, 21.44], [-4.76, 6.42, 22.99], [-4.72, -0.92, 25.97], [-4.75, 6.41, 27.58], [-4.83, -0.93, 29.06], [-6.35, -1.83, 7.52], [-7.94, -0.92, 9.07], [-6.35, -1.83, 10.63], [-7.94, -0.92, 13.68], [-6.35, -1.83, 15.24], [-7.94, -0.92, 16.79], [-6.35, -1.83, 19.88], [-7.94, -0.92, 21.44], [-6.35, -1.83, 22.99], [-7.98, -0.91, 25.91], [-6.4, -1.84, 27.46], [-7.91, -0.87, 29.05], [-7.94, 0.92, 7.52], [-1.59, 4.58, 9.07], [-7.94, 0.92, 10.63], [-1.59, 4.58, 13.68], [-7.94, 0.92, 15.24], [-1.59, 4.58, 16.79], [-7.94, 0.92, 19.88], [-1.59, 4.58, 21.44], [-7.94, 0.92, 22.99], [-1.63, 4.59, 25.98], [-7.97, 0.9, 27.49], [-1.49, 4.65, 29.2], [-1.59, 6.42, 7.52], [-3.18, 7.33, 9.07], [-1.59, 6.42, 10.63], [-3.17, 7.33, 13.68], [-1.59, 6.42, 15.24], [-3.17, 7.33, 16.79], [-1.59, 6.42, 19.88], [-3.17, 7.33, 21.44], [-1.59, 6.42, 22.99], [-3.19, 7.34, 26.02], [-1.58, 6.42, 27.53], [-3.1, 7.36, 29.25], [-3.33, 1.31, 42.88], [-5.4, 1.52, 42.63], [-4.92, -0.0, 41.07], [-3.19, 1.44, 40.78], [-4.5, 2.26, 39.17], [-4.87, 0.05, 38.86], [-6.19, 0.86, 37.28], [-4.45, 2.31, 36.97], [-3.91, 0.84, 35.39], [-6.14, 0.91, 35.08], [-3.48, 3.11, 33.47], [-3.86, 0.9, 33.15], [-5.17, 1.72, 31.68], [-7.4, 1.74, 31.3], [-7.3, -0.06, 42.88], [-1.43, 2.9, 42.63], [-0.95, 1.37, 41.07], [-7.15, 0.06, 40.78], [-8.47, 0.88, 39.17], [-0.9, 1.42, 38.86], [-2.22, 2.24, 37.28], [-8.41, 0.93, 36.97], [-7.89, -0.54, 35.39], [-2.17, 2.29, 35.07], [-7.46, 1.73, 33.49], [-7.84, -0.51, 33.15], [-1.19, 3.08, 31.66], [-3.44, 3.21, 31.27], [-3.07, 7.27, 42.88], [-3.55, -0.77, 42.63], [-4.66, 5.95, 41.07], [-2.92, 7.4, 40.78], [-2.65, -0.03, 39.17], [-4.6, 6.0, 38.86], [-4.34, -1.43, 37.28], [-2.59, 0.02, 36.97], [-3.65, 6.8, 35.39], [-4.29, -1.38, 35.08], [-1.63, 0.82, 33.46], [-3.59, 6.86, 33.15], [-3.33, -0.56, 31.69], [-5.56, -0.52, 31.36], [-7.04, 5.89, 42.88], [-7.52, -2.14, 42.63], [-8.63, 4.58, 41.07], [-6.89, 6.02, 40.78], [-6.62, -1.41, 39.17], [-8.57, 4.63, 38.86], [-0.37, -0.05, 37.28], [-6.56, -1.36, 36.97], [-7.62, 5.42, 35.39], [-0.32, -0.01, 35.07], [-5.6, -0.56, 33.52], [-7.57, 5.45, 33.15], [-7.27, -1.97, 31.65], [-1.59, 0.86, 31.22], [-1.22, 4.98, 42.88], [-3.28, 5.19, 42.63], [-2.81, 3.66, 41.07], [-1.07, 5.1, 40.78], [-2.39, 5.93, 39.17], [-2.75, 3.71, 38.86], [-4.08, 4.53, 37.28], [-2.33, 5.98, 36.97], [-1.8, 4.5, 35.39], [-4.02, 4.58, 35.08], [-1.37, 6.77, 33.46], [-1.75, 4.55, 33.15], [-3.05, 5.4, 31.67], [-5.3, 5.5, 31.36], [-5.19, 3.6, 42.88], [-7.25, 3.81, 42.63], [-6.77, 2.29, 41.07], [-5.04, 3.73, 40.78], [-6.36, 4.55, 39.17], [-6.72, 2.34, 38.86], [-8.04, 3.16, 37.28], [-6.3, 4.6, 36.97], [-5.77, 3.13, 35.39], [-7.99, 3.2, 35.07], [-5.33, 5.4, 33.5], [-5.71, 3.17, 33.15], [-7.02, 4.0, 31.67], [-1.32, 6.77, 31.24]], "relaxed_positions_A": [[-4.76, 0.92, 7.52], [-6.35, 1.83, 9.07], [-4.76, 0.92, 10.63], [-6.35, 1.83, 13.68], [-4.76, 0.92, 15.24], [-6.35, 1.83, 16.79], [-4.76, 0.92, 19.88], [-6.35, 1.83, 21.44], [-4.76, 0.92, 22.99], [-6.43, 1.87, 26.12], [-4.85, 0.98, 27.67], [-6.47, 1.85, 29.25], [-6.35, 3.67, 7.52], [-7.94, 4.58, 9.07], [-6.35, 3.67, 10.63], [-7.94, 4.58, 13.68], [-6.35, 3.67, 15.24], [-7.94, 4.58, 16.79], [-6.35, 3.67, 19.88], [-7.94, 4.58, 21.44], [-6.35, 3.67, 22.99], [-8.02, 4.61, 26.1], [-6.44, 3.7, 27.68], [-8.04, 4.58, 29.23], [-1.59, 0.92, 7.52], [-3.18, 1.83, 9.07], [-1.59, 0.92, 10.63], [-3.17, 1.83, 13.68], [-1.59, 0.92, 15.24], [-3.17, 1.83, 16.79], [-1.59, 0.92, 19.88], [-3.17, 1.83, 21.44], [-1.59, 0.92, 22.99], [-3.26, 1.91, 26.12], [-1.67, 0.97, 27.66], [-3.24, 1.89, 29.29], [-3.18, 3.67, 7.52], [-4.76, 4.58, 9.07], [-3.18, 3.67, 10.63], [-4.76, 4.58, 13.68], [-3.17, 3.67, 15.24], [-4.76, 4.58, 16.79], [-3.17, 3.67, 19.88], [-4.76, 4.58, 21.44], [-3.17, 3.67, 22.99], [-4.84, 4.65, 26.15], [-3.24, 3.73, 27.69], [-4.85, 4.66, 29.27], [-4.76, 6.42, 7.52], [-4.76, -0.92, 9.07], [-4.76, 6.42, 10.63], [-4.76, -0.92, 13.68], [-4.76, 6.42, 15.24], [-4.76, -0.92, 16.79], [-4.76, 6.42, 19.88], [-4.76, -0.92, 21.44], [-4.76, 6.42, 22.99], [-4.85, -0.86, 26.13], [-4.83, 6.51, 27.67], [-4.87, -0.87, 29.27], [-6.35, -1.83, 7.52], [-7.94, -0.92, 9.07], [-6.35, -1.83, 10.63], [-7.94, -0.92, 13.68], [-6.35, -1.83, 15.24], [-7.94, -0.92, 16.79], [-6.35, -1.83, 19.88], [-7.94, -0.92, 21.44], [-6.35, -1.83, 22.99], [-8.02, -0.89, 26.1], [-6.45, -1.81, 27.67], [-8.02, -0.91, 29.23], [-7.94, 0.92, 7.52], [-1.59, 4.58, 9.07], [-7.94, 0.92, 10.63], [-1.59, 4.58, 13.68], [-7.94, 0.92, 15.24], [-1.59, 4.58, 16.79], [-7.94, 0.92, 19.88], [-1.59, 4.58, 21.44], [-7.94, 0.92, 22.99], [-1.68, 4.62, 26.09], [-8.03, 0.94, 27.66], [-1.61, 4.65, 29.25], [-1.59, 6.42, 7.52], [-3.18, 7.33, 9.07], [-1.59, 6.42, 10.63], [-3.17, 7.33, 13.68], [-1.59, 6.42, 15.24], [-3.17, 7.33, 16.79], [-1.59, 6.42, 19.88], [-3.17, 7.33, 21.44], [-1.59, 6.42, 22.99], [-3.26, 7.39, 26.1], [-1.67, 6.45, 27.65], [-3.2, 7.41, 29.28], [-3.03, 1.14, 43.25], [-5.1, 1.35, 43.0], [-4.62, -0.17, 41.44], [-2.88, 1.27, 41.14], [-4.2, 2.09, 39.54], [-4.57, -0.12, 39.23], [-5.89, 0.69, 37.65], [-4.15, 2.14, 37.33], [-3.61, 0.67, 35.75], [-5.84, 0.74, 35.45], [-3.17, 2.94, 33.84], [-3.54, 0.71, 33.53], [-4.85, 1.58, 32.06], [-7.05, 1.61, 31.68], [-7.0, -0.24, 43.25], [-1.13, 2.73, 43.0], [-0.65, 1.2, 41.44], [-6.85, -0.11, 41.14], [-8.17, 0.71, 39.54], [-0.6, 1.25, 39.23], [-1.92, 2.07, 37.65], [-8.11, 0.76, 37.33], [-7.59, -0.71, 35.75], [-1.87, 2.11, 35.44], [-7.14, 1.56, 33.86], [-7.53, -0.66, 33.53], [-0.89, 2.92, 32.05], [-3.16, 2.98, 31.67], [-2.77, 7.1, 43.25], [-3.25, -0.94, 43.0], [-4.36, 5.78, 41.44], [-2.62, 7.22, 41.14], [-2.35, -0.2, 39.54], [-4.3, 5.83, 39.23], [-4.04, -1.6, 37.65], [-2.29, -0.15, 37.33], [-3.35, 6.63, 35.74], [-3.98, -1.55, 35.45], [-1.32, 0.64, 33.8], [-3.29, 6.67, 33.51], [-3.01, -0.72, 32.04], [-5.22, -0.72, 31.69], [-6.74, 5.72, 43.25], [-7.22, -2.31, 43.0], [-8.33, 4.41, 41.44], [-6.59, 5.85, 41.14], [-6.32, -1.58, 39.54], [-8.27, 4.46, 39.23], [-0.07, -0.22, 37.65], [-6.26, -1.53, 37.33], [-7.32, 5.25, 35.76], [-0.02, -0.18, 35.44], [-5.29, -0.73, 33.87], [-7.26, 5.29, 33.56], [-6.96, -2.12, 32.05], [-1.25, 0.71, 31.61], [-0.92, 4.81, 43.25], [-2.98, 5.02, 43.0], [-2.51, 3.49, 41.44], [-0.77, 4.93, 41.14], [-2.09, 5.75, 39.54], [-2.45, 3.54, 39.23], [-3.77, 4.36, 37.65], [-2.03, 5.81, 37.33], [-1.5, 4.33, 35.75], [-3.72, 4.41, 35.44], [-1.06, 6.6, 33.82], [-1.44, 4.38, 33.52], [-2.77, 5.2, 32.05], [-4.99, 5.21, 31.69], [-4.89, 3.43, 43.25], [-6.95, 3.64, 43.0], [-6.47, 2.12, 41.44], [-4.74, 3.56, 41.14], [-6.05, 4.38, 39.54], [-6.42, 2.17, 39.23], [-7.74, 2.98, 37.65], [-6.0, 4.43, 37.33], [-5.47, 2.96, 35.76], [-7.69, 3.03, 35.44], [-5.03, 5.23, 33.87], [-5.4, 2.99, 33.56], [-6.69, 3.85, 32.06], [-0.96, 6.67, 31.64]], "largest_force_eV_per_A": 0.051}, "run_times": ["structure search with the learned potential PET-MAD and D3 (180 atoms): 213 s on 16 vCPUs (AMD EPYC).", "r²SCAN+rVV10 potentials and edges of a bulk crystal in our DFT code (6 atoms): 5 s on 16 vCPUs (Intel Xeon).", "HSE06 band edges of a bulk crystal in our DFT code (6 atoms): 6 s on 16 vCPUs (AMD EPYC).", "r²SCAN+rVV10 relaxation of a slab in our DFT code, 3 runs (84 to 180 atoms): 36 to 994 s each on 16 vCPUs (AMD EPYC).", "r²SCAN+rVV10 single point of a slab in our DFT code (180 atoms): 180 s on 60 vCPUs (AMD EPYC).", "r²SCAN+rVV10 single point of a slab in our DFT code, 2 runs (84 to 96 atoms): 35 to 116 s each on 16 vCPUs (AMD EPYC)."]}